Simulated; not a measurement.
{"material": "Pna2₁ BiInO₃(110) on Fm-3m SrO(100)", "family": "junctions of semiconductors and insulators", "design": {"substrate": "SrO", "film": "BiInO3", "fit": 1}, "method": "One abrupt interface between two stoichiometric slabs in vacuum, at 0 K, with the film strained to the substrate. Indices are on the axes of each space group's standard setting. Each crystal was relaxed beforehand in r²SCAN+rVV10 in VASP. The learned potential PET-MAD ranked its faces and endings, and with D3 chose the arrangement, and but for magnetic metals and some other magnets set the film's thinning and inner displacements and each slab's far face, which DFT holds as they are. r²SCAN+rVV10 in our DFT code (PAW, 480 eV, dipole correction) relaxed up to 6 Å on each side of the interface, and the same atoms of each slab alone, for up to three pairs of endings. The values are those of the pair with the highest work of separation less the cost of its two cuts, which is the potential's less what the bare slabs gain in DFT. Band edges are those of the unstrained bulk crystals in HSE06, plus any spin–orbit shift, lined up by the atoms' potentials in each slab's middle, and followed to the interface along any field there. The spin–orbit shifts of BiInO₃ are HSE06's own, on that build. They're how far the whole zone's edges move, against the mean potential, when the coupling is turned on. The spin–orbit shifts of SrO are from r²SCAN in VASP.", "check_against_measurements": {"summary": "The valence offsets were compared with published measurements on 103 pairs, whatever face was measured, and the conduction offsets on 40, many of them derived from measured gaps. They were 0.91 and 0.93 eV off (root mean square). Half of the valence offsets were within 0.38 eV, but 19 missed by over 1 eV, and the worst by 3.9 eV. Sorted afterwards, those with a face that is said to be made neutral by a partly filled plane, or with a warning of a field, did no better than predicting no change, and those with a gap of over 6 eV were about 1.2 eV off. The work and the dipole are unchecked. About a fifth of the library was added after this comparison: most of its magnets, ordered alloys and semimetals, every crystal of over 24 atoms, and those with Pr, Nd or a noble gas.", "properties": {"valence offset": {"bar": "missed, with a mean error in a change of 0.92 eV, against a bar of 0.35 and 1.76 for predicting no change", "least_change_taken_as_resolved": "0.95 eV"}, "conduction offset": {"bar": "missed, with a mean error in a change of 0.70 eV, against a bar of 0.35 and 1.42 for predicting no change", "least_change_taken_as_resolved": "0.95 eV"}}}, "known_limit": "Our DFT code often warns that a k-mesh, which is shifted off Γ, lacks the crystal's symmetry. For 107 bulk crystals with that warning, the HSE06 gaps were within 0.1 eV of VASP's. Its effect on the slabs is untested.", "warnings": ["Nothing tests how far the two crystals would react in time, or whether this interface could be grown. Other faces, endings or oxygen contents can give very different values."], "caution": "Some of these results are doubtful; see the notes after them.", "substrate": {"formula": "SrO", "space_group": "Fm-3m", "lattice_lengths_A": [5.149, 5.149, 5.149], "face": "(100)", "cells_in_the_ending": 1, "outer_planes_before_relaxing": "SrO, SrO at 2.6 Å", "on_the_relaxed_bare_face": "each element's outermost atom lies at a depth of 0.0 Å for Sr and 0.1 Å for O", "hse06_gap_eV": 4.77, "r2scan_rvv10_gap_without_spin_orbit_coupling_eV": 3.75, "spin_orbit_coupling_included": true, "bare_ionisation_energy_eV": 4.81, "bare_electron_affinity_eV": 0.04}, "film": {"formula": "BiInO3", "space_group": "Pna2_1", "lattice_lengths_A": [5.972, 5.618, 8.322], "face": "(110)", "cells_in_the_ending": 1, "outer_planes_before_relaxing": "Bi₂O₂, O₂ at 1.4 Å, O₂ at 1.7 Å, In₄O at 2.1 Å (the cut goes through a plane of Bi₄O₄, and leaves it partly filled, with Bi₂O₂)", "on_the_relaxed_bare_face": "each element's outermost atom lies at a depth of 0.0 Å for O, 0.0 Å for Bi and 2.0 Å for In", "note": "The lattice lengths are the unstrained crystal's, and the bare levels the strained film's.", "hse06_gap_eV": 3.68, "r2scan_rvv10_gap_without_spin_orbit_coupling_eV": 3.42, "spin_orbit_coupling_included": true, "bare_ionisation_energy_eV": 5.92, "bare_electron_affinity_eV": 2.24}, "fit": "1 cell of BiInO₃(110) on 5 of SrO(100), with [001] along [01-3], in 66.3 Å² and 170 atoms; the film is strained by −0.7% and −2.2% in the plane and +1.4% along its normal", "values": {"valence_offset_eV": -0.03, "conduction_offset_eV": -1.13, "work_of_separation_J_per_m2": 0.75, "shortest_distance_across_A": 2.19, "interface_dipole_eV": 1.07, "alignment": "between types I and II, as the two valence edges are nearly level"}, "standard_errors": {"work_of_separation_J_per_m2": 0.04, "valence_offset_eV": 0.19, "conduction_offset_eV": 0.19, "interface_dipole_eV": 0.35}, "definitions": {"valence_offset_eV": "The film's valence edge less the substrate's.", "conduction_offset_eV": "The film's conduction edge less the substrate's.", "work_of_separation_J_per_m2": "The energy to part the interface into two relaxed slabs, with the film still strained.", "shortest_distance_across_A": "The shortest distance between an atom of the substrate and one of the film.", "interface_dipole_eV": "How far joining raises the film's levels against the substrate's, from where a common vacuum level puts them.", "standard_errors": "Rough allowances for tied endings, a field in a slab, charge in r²SCAN's bands or a semimetal's gap on the k-mesh. They aren't statistical, and leave out the method's own error."}, "search": ["the learned potential PET-MAD, with D3's dispersion, relaxed 48 placings of 3 pairs of endings, and has a work of separation of 0.77 J/m² for this one", "SrO ends, before relaxing and in one cell of its face, in SrO, SrO at 2.6 Å", "BiInO₃ ends, before relaxing and in one cell of its face, in Bi₂O₂, O₂ at 1.4 Å, O₂ at 1.7 Å, In₄O at 2.1 Å (the cut goes through a plane of Bi₄O₄, and leaves it partly filled, with Bi₂O₂)"], "other_endings": ["in the same DFT with BiInO₃ ending in another arrangement of the same planes, which ranks 0.05 J/m² behind: valence offset −0.42 eV, conduction offset −1.52 eV, dipole +0.38 eV and work of separation 0.84 J/m², with a bare ionisation energy of 5.62 eV for BiInO₃ and Bi–O nearest across (its joined cell's furthest atom, of O, moved 0.66 Å)", "in the same DFT with BiInO₃ ending in BiO₂, Bi at 0.5 Å, O₂ at 1.6 Å, O₂ at 1.9 Å (the cut goes through a plane of Bi₂O₄, and leaves it partly filled, with BiO₂), which ranks 0.06 J/m² behind: valence offset −0.43 eV, conduction offset −1.53 eV, dipole +0.81 eV and work of separation 0.67 J/m², with a bare ionisation energy of 6.06 eV for BiInO₃ and Bi–O nearest across (its joined cell's furthest atom, of O, moved 0.62 Å)", "another pair of endings ties with the first, in this ranking or in the potential's alone, so its values could have come first"], "bonding": "shortest distance across 2.19 Å (Bi–O, the film's atom first); contacts within 1.17 times their covalent radii and 0.7 Å of both atoms' shortest: Bi–O 1.5 per nm² at 2.19 Å, O–Sr 3.0 per nm² at 2.48–2.56 Å, Bi–Sr 1.5 per nm² at 3.65 Å", "structure": {"cell_A": [[3.641, 7.282, 0.0], [-7.282, 3.641, 0.0], [0.0, 0.0, 51.84]], "symbols": "Sr O Sr O Sr O Sr O Sr O Sr O Sr O Sr O Sr O Sr O Sr O Sr O Sr O Sr O Sr O Sr O Sr O Sr O Sr O Sr O Sr O Sr O Sr O Sr O Sr O Sr O Sr O Sr O Sr O Sr O Sr O Sr O Sr O Sr O Sr O O O Bi Bi O O O O In In In In O O O O Bi Bi O O O O Bi Bi O O O O In In In In O O O O Bi Bi O O O O Bi Bi O O O O In In In In O O O O Bi Bi O O O O Bi Bi O O O O In In In In O O O O Bi Bi O O O O Bi Bi O O O O In In In In O O O O Bi Bi O O", "substrate_atoms": 70, "positions_from_the_learned_potential_A": [[-3.64, 3.64, 6.69], [-1.82, 5.46, 6.76], [-1.82, 5.46, 9.24], [-3.64, 3.64, 9.24], [-3.64, 3.64, 11.82], [-1.82, 5.46, 11.82], [-1.82, 5.46, 14.39], [-3.64, 3.64, 14.39], [-3.64, 3.64, 16.97], [-1.82, 5.46, 16.97], [-1.82, 5.44, 19.56], [-3.65, 3.63, 19.59], [-3.6, 3.73, 22.15], [-1.79, 5.44, 22.05], [-3.64, 7.28, 6.69], [-1.82, 9.1, 6.76], [-1.82, 9.1, 9.24], [-3.64, 7.28, 9.24], [-3.64, 7.28, 11.82], [-1.82, 9.1, 11.82], [-1.82, 9.1, 14.39], [-3.64, 7.28, 14.39], [-3.64, 7.28, 16.97], [-1.82, 9.1, 16.97], [-1.83, 9.1, 19.56], [-3.62, 7.3, 19.52], [-3.77, 7.21, 22.15], [-1.8, 9.01, 22.17], [3.64, 7.28, 6.69], [-5.46, 5.46, 6.76], [-5.46, 5.46, 9.24], [-0.0, 0.0, 9.24], [0.0, 0.0, 11.82], [-5.46, 5.46, 11.82], [-5.46, 5.46, 14.39], [0.0, 0.0, 14.39], [0.0, 0.0, 16.97], [-5.46, 5.46, 16.97], [-5.48, 5.48, 19.52], [-3.62, 10.91, 19.55], [0.04, 0.12, 22.14], [-5.48, 5.48, 21.93], [-0.0, 3.64, 6.69], [1.82, 5.46, 6.76], [1.82, 5.46, 9.24], [-0.0, 3.64, 9.24], [-0.0, 3.64, 11.82], [1.82, 5.46, 11.82], [1.82, 5.46, 14.39], [-0.0, 3.64, 14.39], [-0.0, 3.64, 16.97], [1.82, 5.46, 16.97], [1.83, 5.43, 19.55], [-0.01, 3.65, 19.52], [0.01, 3.64, 22.34], [1.78, 5.46, 22.01], [-0.0, 7.28, 6.69], [-1.82, 1.82, 6.76], [-1.82, 1.82, 9.24], [-0.0, 7.28, 9.24], [-0.0, 7.28, 11.82], [-1.82, 1.82, 11.82], [-1.82, 1.82, 14.39], [-0.0, 7.28, 14.39], [-0.0, 7.28, 16.97], [-1.82, 1.82, 16.97], [-1.8, 1.85, 19.56], [-0.0, 7.29, 19.54], [0.06, 7.2, 21.97], [-1.86, 1.83, 22.05], [-3.79, 6.56, 45.15], [-5.69, 4.44, 44.97], [1.38, 2.81, 45.14], [-2.7, 4.61, 44.85], [-1.48, 6.08, 43.94], [-0.94, 3.37, 43.95], [-3.73, 1.99, 43.35], [-3.08, 9.12, 43.13], [-3.33, 7.12, 43.15], [-1.69, 1.63, 43.04], [0.1, 5.12, 42.99], [-5.36, 3.41, 43.21], [-3.66, 4.82, 42.92], [1.68, 3.67, 43.13], [1.26, 6.84, 42.52], [0.13, 0.81, 42.32], [3.09, 6.25, 41.34], [-0.57, 8.22, 41.35], [-0.65, 4.8, 41.04], [-2.3, 2.08, 40.99], [-3.01, 6.83, 41.04], [-5.23, 2.87, 40.96], [-2.88, 4.62, 40.79], [0.78, 2.76, 40.64], [1.8, 4.48, 39.7], [-4.91, 5.41, 39.52], [-0.36, 0.21, 39.38], [0.23, 7.4, 39.24], [-0.05, 5.32, 38.94], [-5.52, 3.5, 38.93], [-3.7, 7.14, 38.95], [-1.89, 1.69, 38.95], [-0.4, 3.16, 38.64], [-2.14, 5.66, 38.51], [-2.59, 8.8, 38.26], [-3.65, 2.73, 38.2], [-0.77, 8.16, 37.09], [2.86, 6.33, 37.1], [-4.46, 6.83, 36.92], [-6.21, 4.0, 36.89], [0.52, 5.19, 36.85], [-1.9, 0.99, 36.82], [0.6, 2.92, 36.64], [-3.05, 4.75, 36.64], [-2.02, 6.46, 35.53], [-1.44, 3.68, 35.48], [-4.23, 2.15, 35.23], [-3.63, 9.33, 35.1], [-3.92, 7.25, 34.79], [-2.11, 1.79, 34.79], [-0.28, 5.43, 34.8], [-5.75, 3.62, 34.8], [-4.26, 5.09, 34.49], [1.28, 3.95, 34.36], [0.83, 7.09, 34.11], [-0.23, 1.02, 34.05], [2.65, 6.45, 32.94], [-1.0, 8.26, 32.95], [-1.04, 5.12, 32.77], [-2.79, 2.29, 32.74], [-3.34, 7.12, 32.7], [-5.76, 2.92, 32.67], [-3.26, 4.85, 32.49], [0.37, 3.04, 32.5], [1.4, 4.75, 31.39], [-5.31, 5.61, 31.33], [-0.81, 0.44, 31.08], [-0.21, 7.62, 30.95], [-0.5, 5.54, 30.64], [-5.97, 3.72, 30.64], [-4.15, 7.36, 30.65], [-2.33, 1.91, 30.65], [-0.84, 3.38, 30.34], [-2.59, 5.88, 30.21], [-3.04, 9.04, 29.94], [-4.12, 2.92, 29.9], [-1.22, 8.41, 28.81], [2.42, 6.55, 28.86], [-4.93, 7.11, 28.64], [-6.69, 4.25, 28.61], [0.1, 5.39, 28.57], [-2.34, 1.22, 28.58], [0.18, 3.09, 28.41], [-3.52, 4.99, 28.23], [-2.46, 6.67, 27.2], [-1.89, 3.92, 27.04], [-4.65, 2.45, 26.89], [-4.12, 9.58, 26.78], [-4.39, 7.42, 26.42], [-2.58, 1.97, 26.6], [-0.7, 5.64, 26.6], [-6.25, 3.98, 26.47], [-4.81, 5.42, 26.4], [0.96, 4.64, 25.68], [0.26, 7.33, 25.78], [-0.86, 1.19, 25.77], [2.07, 6.47, 24.93], [-1.7, 8.79, 24.38], [-3.57, 7.89, 24.52], [-6.23, 3.35, 24.45]], "relaxed_positions_A": [[-3.64, 3.64, 6.69], [-1.82, 5.46, 6.76], [-1.82, 5.46, 9.24], [-3.64, 3.64, 9.24], [-3.64, 3.64, 11.82], [-1.82, 5.46, 11.82], [-1.82, 5.46, 14.39], [-3.64, 3.64, 14.39], [-3.64, 3.64, 16.97], [-1.82, 5.46, 16.97], [-1.82, 5.45, 19.54], [-3.65, 3.63, 19.6], [-3.59, 3.73, 22.12], [-1.8, 5.44, 22.03], [-3.64, 7.28, 6.69], [-1.82, 9.1, 6.76], [-1.82, 9.1, 9.24], [-3.64, 7.28, 9.24], [-3.64, 7.28, 11.82], [-1.82, 9.1, 11.82], [-1.82, 9.1, 14.39], [-3.64, 7.28, 14.39], [-3.64, 7.28, 16.97], [-1.82, 9.1, 16.97], [-1.83, 9.1, 19.54], [-3.62, 7.3, 19.53], [-3.77, 7.21, 22.13], [-1.8, 9.0, 22.18], [3.64, 7.28, 6.69], [-5.46, 5.46, 6.76], [-5.46, 5.46, 9.24], [-0.0, 0.0, 9.24], [0.0, 0.0, 11.82], [-5.46, 5.46, 11.82], [-5.46, 5.46, 14.39], [0.0, 0.0, 14.39], [0.0, 0.0, 16.97], [-5.46, 5.46, 16.97], [-5.48, 5.48, 19.51], [-3.62, 10.91, 19.56], [0.04, 0.12, 22.14], [-5.48, 5.47, 21.91], [-0.0, 3.64, 6.69], [1.82, 5.46, 6.76], [1.82, 5.46, 9.24], [-0.0, 3.64, 9.24], [0.0, 3.64, 11.82], [1.82, 5.46, 11.82], [1.82, 5.46, 14.39], [0.0, 3.64, 14.39], [0.0, 3.64, 16.97], [1.82, 5.46, 16.97], [1.84, 5.44, 19.53], [-0.01, 3.65, 19.56], [-0.0, 3.63, 22.27], [1.79, 5.46, 22.01], [-0.0, 7.28, 6.69], [-1.82, 1.82, 6.76], [-1.82, 1.82, 9.24], [-0.0, 7.28, 9.24], [0.0, 7.28, 11.82], [-1.82, 1.82, 11.82], [-1.82, 1.82, 14.39], [0.0, 7.28, 14.39], [0.0, 7.28, 16.97], [-1.82, 1.82, 16.97], [-1.8, 1.84, 19.55], [-0.01, 7.29, 19.54], [0.07, 7.2, 21.97], [-1.86, 1.83, 22.04], [-3.78, 6.55, 45.17], [-5.68, 4.44, 44.98], [1.39, 2.8, 45.16], [-2.7, 4.6, 44.87], [-1.47, 6.08, 43.95], [-0.93, 3.36, 43.97], [-3.72, 1.99, 43.37], [-3.08, 9.11, 43.14], [-3.33, 7.11, 43.17], [-1.68, 1.63, 43.06], [0.11, 5.12, 43.01], [-5.36, 3.41, 43.22], [-3.66, 4.81, 42.94], [1.69, 3.67, 43.14], [1.27, 6.83, 42.54], [0.13, 0.81, 42.34], [3.1, 6.24, 41.35], [-0.56, 8.21, 41.37], [-0.65, 4.79, 41.05], [-2.29, 2.08, 41.01], [-3.0, 6.82, 41.06], [-5.22, 2.86, 40.98], [-2.88, 4.62, 40.81], [0.79, 2.75, 40.66], [1.81, 4.47, 39.72], [-4.9, 5.41, 39.54], [-0.36, 0.21, 39.39], [0.24, 7.39, 39.26], [-0.05, 5.32, 38.95], [-5.52, 3.49, 38.95], [-3.69, 7.14, 38.97], [-1.88, 1.68, 38.96], [-0.39, 3.16, 38.65], [-2.14, 5.65, 38.52], [-2.58, 8.8, 38.27], [-3.65, 2.72, 38.22], [-0.76, 8.16, 37.11], [2.87, 6.33, 37.11], [-4.45, 6.83, 36.94], [-6.2, 3.99, 36.91], [0.53, 5.18, 36.86], [-1.89, 0.99, 36.83], [0.61, 2.91, 36.66], [-3.04, 4.75, 36.66], [-2.02, 6.46, 35.55], [-1.44, 3.68, 35.49], [-4.22, 2.14, 35.24], [-3.62, 9.32, 35.11], [-3.91, 7.25, 34.8], [-2.1, 1.79, 34.8], [-0.28, 5.43, 34.82], [-5.74, 3.61, 34.82], [-4.25, 5.09, 34.51], [1.28, 3.94, 34.38], [0.84, 7.09, 34.13], [-0.23, 1.02, 34.07], [2.66, 6.45, 32.96], [-1.0, 8.26, 32.96], [-1.03, 5.12, 32.79], [-2.78, 2.28, 32.76], [-3.33, 7.11, 32.72], [-5.75, 2.92, 32.68], [-3.26, 4.84, 32.51], [0.38, 3.04, 32.51], [1.4, 4.75, 31.4], [-5.3, 5.61, 31.34], [-0.8, 0.43, 31.1], [-0.2, 7.61, 30.97], [-0.49, 5.54, 30.66], [-5.96, 3.72, 30.66], [-4.14, 7.36, 30.67], [-2.32, 1.9, 30.67], [-0.84, 3.38, 30.36], [-2.58, 5.87, 30.23], [-3.04, 9.04, 29.96], [-4.12, 2.91, 29.95], [-1.23, 8.42, 28.82], [2.43, 6.55, 28.85], [-4.95, 7.13, 28.67], [-6.69, 4.25, 28.63], [0.08, 5.38, 28.58], [-2.34, 1.21, 28.6], [0.19, 3.1, 28.42], [-3.52, 4.97, 28.23], [-2.48, 6.66, 27.22], [-1.92, 3.93, 27.01], [-4.64, 2.48, 26.97], [-4.11, 9.58, 26.8], [-4.38, 7.44, 26.41], [-2.59, 1.96, 26.62], [-0.7, 5.65, 26.62], [-6.26, 3.97, 26.47], [-4.83, 5.43, 26.44], [0.97, 4.66, 25.71], [0.25, 7.34, 25.83], [-0.86, 1.19, 25.81], [2.05, 6.48, 24.94], [-1.71, 8.79, 24.36], [-3.57, 7.89, 24.51], [-6.21, 3.37, 24.45]], "largest_force_eV_per_A": 0.033}, "notes_on_the_results": {"warnings": ["BiInO₃'s bare levels, and so the dipole, are those of its partly filled plane, and may be far from a real surface's. So may the line-up, where the crystals hardly bond.", "The comparison with measurements had no search of the whole zone, and took every spin–orbit shift from r²SCAN, so it doesn't test how the edges of BiInO₃ are found here."]}, "run_times": ["structure search with the learned potential PET-MAD and D3 (170 atoms): 760 s on 16 vCPUs (AMD EPYC).", "r²SCAN+rVV10 potentials and edges of a bulk crystal in our DFT code, 2 runs (2 to 20 atoms): 6 to 10 s each on 16 vCPUs (AMD EPYC, Intel Xeon).", "HSE06 band edges of a bulk crystal in our DFT code (2 atoms): 6 s on 16 vCPUs (Intel Xeon).", "HSE06 band edges of a bulk crystal in our DFT code (20 atoms): 13 s on 60 vCPUs (AMD EPYC).", "r²SCAN+rVV10 relaxation of a slab in our DFT code, 7 runs (70 to 170 atoms): 30 to 566 s each on 16 vCPUs (AMD EPYC).", "r²SCAN+rVV10 single point of a slab in our DFT code, 7 runs (70 to 170 atoms): 36 to 451 s each on 16 vCPUs (AMD EPYC, Intel Xeon).", "HSE06 band edges of SrO, at listed points and over the zone, in our DFT code (2 atoms): 7 s on 16 vCPUs (Intel Xeon).", "HSE06 band edges of BiInO₃, at listed points and over the zone, in our DFT code (20 atoms): 39 s on 16 vCPUs (Intel Xeon).", "HSE06 band edges of BiInO₃ over the zone, without and with spin–orbit coupling, each started from r²SCAN, in our DFT code (20 atoms): 426 s on 16 vCPUs (Intel Xeon)."]}